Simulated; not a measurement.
{"series": "Ta clusters on monolayer h-BN", "what_changes": "the number of atoms", "about": "These values are gathered from the members' own records, and the series may have further members that aren't given here. A pair of members is compared in the methods that have both. The methods disagree on it if two put it in opposite orders, each by more than any stated margin, and it's otherwise too close to tell if one is within that margin. Signs are counted likewise. A percentage is null where the mean size is within the margin. Agreement between methods doesn't show that they're right.", "quantities": [{"quantity": "binding of the last atom, against a lone adatom, in eV", "methods_and_checks": ["Slab DFT in our DFT code, on the lowest flat and heaped clusters that a search with learned potentials and DFT found. Each semilocal method relaxed those, and any hybrid's or VASP's values are single points. A positive binding is a gain. One that breaks or much stretches a bond of the slab counts as reacted, and is used only where no other was found, or where most clusters react. A cluster is heaped if an atom sits on top of others, or stands over 1.2 Å above one and clearly further from the slab, so an upright one counts. Any other is called flat, and can be tilted, puckered or even three-dimensional. Either may be a saddle. This method missed our own marks against measurements. In r²SCAN+rVV10, dimers' binding on metals had a median error of 47% (0.09 eV; always guessing the measured median gives 34%), too strong in 6 of 14, with the right sign in 10 of 11 changes over 0.1 eV. Lone atoms' binding, nearly all on metals, had a median error of 26% (0.53 eV; always guessing the measured median gives 15%), too strong in 21 of 26, with the right sign in 48 of 62 changes over 0.1 eV. Whether the flat cluster of six is the lower gave the observed wetting in 50 of 59 pairs, and wrongly said 'wets' in 9 and 'does not wet' in 0, while guessing that metals alone are wetted gets 50. No nitride, silica or passivated face was among these. The search can miss a form's lowest cluster, and the slab, its mesh or a sheet's cell can be too small. A search of twice the effort from another seed, on 25 random pairs whose surface mostly stays intact, ended over 0.1 eV lower for 8 of 129 structures and as much higher for 1 (by at most 1.2 eV, or 11% of that one's binding against free atoms). It found 6 forms that the first hadn't, and missed 3. With a denser mesh (and a metal one layer thicker) or a wider sheet, the binding per atom of 12 clusters of four against free atoms moved by at most 0.09 eV (2%). Heaped less flat moved by at most 0.11 eV (10% of its mean size), but for one case whose new search missed the lowest heap, by 2.0 eV."], "members": [{"member": "2 atoms", "note": "In PBEsol its lone adatom is another, from a wider search. Its own record lists doubts.", "r²SCAN+rVV10": 4.19, "PBEsol": 4.84, "rev-vdW-DF2": 4.81, "HSE06+D3(BJ)": 4.06}, {"member": "3 atoms", "note": "In PBEsol its lone adatom is another, from a wider search. Its own record lists doubts.", "r²SCAN+rVV10": 6.24, "PBEsol": 7.2, "rev-vdW-DF2": 6.8}, {"member": "4 atoms", "note": "In PBEsol its lone adatom is another, from a wider search. Its own record lists doubts.", "r²SCAN+rVV10": 4.48, "PBEsol": 4.69, "rev-vdW-DF2": 4.57}, {"member": "5 atoms", "note": "In PBEsol its lone adatom is another, from a wider search. Its own record lists doubts.", "r²SCAN+rVV10": 5.45, "PBEsol": 5.89, "rev-vdW-DF2": 5.77}, {"member": "6 atoms", "note": "In PBEsol its lone adatom is another, from a wider search. Its own record lists doubts.", "r²SCAN+rVV10": 5.32, "PBEsol": 5.87, "rev-vdW-DF2": 5.7}], "agreement": {"margin": 0.05, "all methods": {"on_each_member's_sign": {"agree": 5, "disagree": 0}, "on_each_pair's_order": {"agree": 8, "disagree": 1, "too_close_to_tell": 1}}, "PBEsol against r²SCAN+rVV10": {"on_each_member's_sign": {"agree": 5, "disagree": 0}, "on_each_pair's_order": {"agree": 8, "disagree": 1, "too_close_to_tell": 1}, "mean_difference": 0.562, "mean_absolute_difference_as_percent_of_the_mean_size": 10.9, "mean_absolute_difference_in_changes_between_members_as_percent_of_their_mean_size": 33.7}, "rev-vdW-DF2 against r²SCAN+rVV10": {"on_each_member's_sign": {"agree": 5, "disagree": 0}, "on_each_pair's_order": {"agree": 9, "disagree": 1}, "mean_difference": 0.394, "mean_absolute_difference_as_percent_of_the_mean_size": 7.7, "mean_absolute_difference_in_changes_between_members_as_percent_of_their_mean_size": 25.6}}}, {"quantity": "energy per atom over the bulk metal, in eV", "methods_and_checks": ["Slab DFT in our DFT code, on the lowest flat and heaped clusters that a search with learned potentials and DFT found. Each semilocal method relaxed those, and any hybrid's or VASP's values are single points. A positive binding is a gain. One that breaks or much stretches a bond of the slab counts as reacted, and is used only where no other was found, or where most clusters react. A cluster is heaped if an atom sits on top of others, or stands over 1.2 Å above one and clearly further from the slab, so an upright one counts. Any other is called flat, and can be tilted, puckered or even three-dimensional. Either may be a saddle. This method missed our own marks against measurements. In r²SCAN+rVV10, dimers' binding on metals had a median error of 47% (0.09 eV; always guessing the measured median gives 34%), too strong in 6 of 14, with the right sign in 10 of 11 changes over 0.1 eV. Lone atoms' binding, nearly all on metals, had a median error of 26% (0.53 eV; always guessing the measured median gives 15%), too strong in 21 of 26, with the right sign in 48 of 62 changes over 0.1 eV. Whether the flat cluster of six is the lower gave the observed wetting in 50 of 59 pairs, and wrongly said 'wets' in 9 and 'does not wet' in 0, while guessing that metals alone are wetted gets 50. No nitride, silica or passivated face was among these. The search can miss a form's lowest cluster, and the slab, its mesh or a sheet's cell can be too small. A search of twice the effort from another seed, on 25 random pairs whose surface mostly stays intact, ended over 0.1 eV lower for 8 of 129 structures and as much higher for 1 (by at most 1.2 eV, or 11% of that one's binding against free atoms). It found 6 forms that the first hadn't, and missed 3. With a denser mesh (and a metal one layer thicker) or a wider sheet, the binding per atom of 12 clusters of four against free atoms moved by at most 0.09 eV (2%). Heaped less flat moved by at most 0.11 eV (10% of its mean size), but for one case whose new search missed the lowest heap, by 2.0 eV."], "members": [{"member": "2 atoms", "note": "In PBEsol its lone adatom is another, from a wider search. Its own record lists doubts.", "r²SCAN+rVV10": 5.41, "PBEsol": 5.39, "rev-vdW-DF2": 5.16}, {"member": "3 atoms", "note": "In PBEsol its lone adatom is another, from a wider search. Its own record lists doubts.", "r²SCAN+rVV10": 4.02, "PBEsol": 3.79, "rev-vdW-DF2": 3.69}, {"member": "4 atoms", "note": "In PBEsol its lone adatom is another, from a wider search. Its own record lists doubts.", "r²SCAN+rVV10": 3.78, "PBEsol": 3.63, "rev-vdW-DF2": 3.52}, {"member": "5 atoms", "note": "In PBEsol its lone adatom is another, from a wider search. Its own record lists doubts.", "r²SCAN+rVV10": 3.43, "PBEsol": 3.28, "rev-vdW-DF2": 3.17}, {"member": "6 atoms", "note": "In PBEsol its lone adatom is another, from a wider search. Its own record lists doubts.", "r²SCAN+rVV10": 3.22, "PBEsol": 3.06, "rev-vdW-DF2": 2.96}], "agreement": {"margin": 0.04, "all methods": {"on_each_member's_sign": {"agree": 5, "disagree": 0}, "on_each_pair's_order": {"agree": 10, "disagree": 0}}, "PBEsol against r²SCAN+rVV10": {"on_each_member's_sign": {"agree": 5, "disagree": 0}, "on_each_pair's_order": {"agree": 10, "disagree": 0}, "mean_difference": -0.142, "mean_absolute_difference_as_percent_of_the_mean_size": 3.6, "mean_absolute_difference_in_changes_between_members_as_percent_of_their_mean_size": 8.7}, "rev-vdW-DF2 against r²SCAN+rVV10": {"on_each_member's_sign": {"agree": 5, "disagree": 0}, "on_each_pair's_order": {"agree": 10, "disagree": 0}, "mean_difference": -0.272, "mean_absolute_difference_as_percent_of_the_mean_size": 6.8, "mean_absolute_difference_in_changes_between_members_as_percent_of_their_mean_size": 3.2}}}, {"quantity": "heaped less flat, for the whole cluster (positive if flat is lower), in eV", "methods_and_checks": ["Slab DFT in our DFT code, on the lowest flat and heaped clusters that a search with learned potentials and DFT found. Each semilocal method relaxed those, and any hybrid's or VASP's values are single points. A positive binding is a gain. One that breaks or much stretches a bond of the slab counts as reacted, and is used only where no other was found, or where most clusters react. A cluster is heaped if an atom sits on top of others, or stands over 1.2 Å above one and clearly further from the slab, so an upright one counts. Any other is called flat, and can be tilted, puckered or even three-dimensional. Either may be a saddle. This method missed our own marks against measurements. In r²SCAN+rVV10, dimers' binding on metals had a median error of 47% (0.09 eV; always guessing the measured median gives 34%), too strong in 6 of 14, with the right sign in 10 of 11 changes over 0.1 eV. Lone atoms' binding, nearly all on metals, had a median error of 26% (0.53 eV; always guessing the measured median gives 15%), too strong in 21 of 26, with the right sign in 48 of 62 changes over 0.1 eV. Whether the flat cluster of six is the lower gave the observed wetting in 50 of 59 pairs, and wrongly said 'wets' in 9 and 'does not wet' in 0, while guessing that metals alone are wetted gets 50. No nitride, silica or passivated face was among these. The search can miss a form's lowest cluster, and the slab, its mesh or a sheet's cell can be too small. A search of twice the effort from another seed, on 25 random pairs whose surface mostly stays intact, ended over 0.1 eV lower for 8 of 129 structures and as much higher for 1 (by at most 1.2 eV, or 11% of that one's binding against free atoms). It found 6 forms that the first hadn't, and missed 3. With a denser mesh (and a metal one layer thicker) or a wider sheet, the binding per atom of 12 clusters of four against free atoms moved by at most 0.09 eV (2%). Heaped less flat moved by at most 0.11 eV (10% of its mean size), but for one case whose new search missed the lowest heap, by 2.0 eV."], "members": [{"member": "4 atoms", "note": "In PBEsol its lone adatom is another, from a wider search. Its own record lists doubts.", "r²SCAN+rVV10": 0.05, "PBEsol": 0.13, "rev-vdW-DF2": -0.03, "HSE06+D3(BJ)": 0.09}, {"member": "5 atoms", "note": "In PBEsol its lone adatom is another, from a wider search. Its own record lists doubts.", "r²SCAN+rVV10": -1.15, "PBEsol": -0.94, "rev-vdW-DF2": -1.12}, {"member": "6 atoms", "note": "In PBEsol its lone adatom is another, from a wider search. Its own record lists doubts.", "r²SCAN+rVV10": -2.05, "PBEsol": -1.93, "rev-vdW-DF2": -2.11, "HSE06+D3(BJ)": -1.86}], "agreement": {"margin": 0.05, "all methods": {"on_each_member's_sign": {"agree": 2, "disagree": 0, "too_close_to_tell": 1}, "on_each_pair's_order": {"agree": 3, "disagree": 0}}, "PBEsol against r²SCAN+rVV10": {"on_each_member's_sign": {"agree": 2, "disagree": 0, "too_close_to_tell": 1}, "on_each_pair's_order": {"agree": 3, "disagree": 0}, "mean_difference": 0.137, "mean_absolute_difference_as_percent_of_the_mean_size": 12.6, "mean_absolute_difference_in_changes_between_members_as_percent_of_their_mean_size": 6.2}, "rev-vdW-DF2 against r²SCAN+rVV10": {"on_each_member's_sign": {"agree": 2, "disagree": 0, "too_close_to_tell": 1}, "on_each_pair's_order": {"agree": 3, "disagree": 0}, "mean_difference": -0.0367, "mean_absolute_difference_as_percent_of_the_mean_size": 5.2, "mean_absolute_difference_in_changes_between_members_as_percent_of_their_mean_size": 5.2}, "HSE06+D3(BJ) against r²SCAN+rVV10": {"on_each_member's_sign": {"agree": 1, "disagree": 0, "too_close_to_tell": 1}, "on_each_pair's_order": {"agree": 1, "disagree": 0}, "mean_difference": 0.115, "mean_absolute_difference_as_percent_of_the_mean_size": 11.0, "mean_absolute_difference_in_changes_between_members_as_percent_of_their_mean_size": 7.1}}}]}